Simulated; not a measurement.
{"title": "Ordered monolayers of R–OH (R = octyl) on bare Cu(111)", "method": "Plane-wave PAW DFT in VASP 6.6.1, at 0 K with no vibrations. rev-vdW-DF2 relaxed the structures, and r²SCAN+rVV10, optB88-vdW and BEEF-vdW are single points on those. The three vdW-DFs use VASP's recommended PAW datasets at 500 eV, and r²SCAN+rVV10 harder ones at 600 eV. The single points have real-space projectors, a dipole correction and on a metal a finer mesh of k-points than the relaxations. Smearing is Gaussian, of 0.15 eV on a metal and otherwise 0.03, and energies are extrapolated to none. At each density, rigid molecules with extended chains were packed from random starts, the learned potential PET-MAD-S with D3 relaxed and varied the best of those, and DFT relaxed the lowest few. The free molecule is the lowest of up to four conformers, with its chain extended.", "known_errors": "This kind of calculation missed our marks against measured monolayers, each of which was compared at its measured density, or else at the one with the lowest energy per molecule. For 33 layers the change of work function was off by 0.5 to 0.6 eV (69 to 87%, by the functional), mostly too negative, which is about as poor as guessing one value. Only 8 of those were measured from a clean face, and there rev-vdW-DF2 was off by 0.4 eV (56%). The tilts of 22 were off by 23° (109%), mostly too large. The thicknesses of 13 were off by 18%, and the densities of 18 by 19%, both mostly too small. The energies are unchecked. A second, harder search of 55 random layers found a packing over 0.1 eV lower for 3 of them, by up to 0.3 eV (16%). It moved their changes of work function, which depend strongly on the packing, by about 0.14 eV (12%) on average, and by up to 1.6 eV. Finer k-points moved 16 layers' energies by at most 0.02 eV (0.3% on average). The layer is a perfect crystal with at most three molecules in its cell, on a flat face. So small a cell can space the heads unevenly, which overstates a layer's crowding. A real layer has disordered chains, domains and pinholes, and may rebuild the face, as thiolates do on Cu, Ag and Au by binding adatoms. The search started from the stated form of the head, with acidic protons free to move, so another form may be lower. No barrier to forming the layer, or to its falling apart, was calculated. The energies leave out the entropy that a gas loses on binding, and any solvent, so they don't by themselves say which density forms. ", "face": {"name": "bare Cu(111)", "made": "The slab was cut from the bulk crystal, with 4 atomic layers. The lowest 2 are held at the bulk's places. It keeps the lattice constants of r²SCAN+rVV10, and was relaxed again in each layer's own cell."}, "molecule": {"formula": "C₈H₁₈O", "smiles": "OCCCCCCCC", "R": "octyl"}, "equation": "R–OH → RO* + ½ H₂", "notation": "* marks what is on the face, and a negative energy is downhill from the clean face and the gas. A tilt is from the face's normal, and the thickness runs from the clean face's highest atom to each molecule's highest, both other than H, and is averaged over the cell's molecules. The change of work function is that of the vacuum level over the face, against that under the slab.", "layers": [{"molecules_per_nm²": 5.21, "area_per_molecule_Å²": 19.2, "molecules_in_the_cell": 2, "k_points": "5×10", "energy_of_the_equation_per_molecule_eV": {"rev-vdW-DF2": -0.74, "r²SCAN+rVV10": -0.94, "optB88-vdW": -1.07, "BEEF-vdW": -0.33}, "energy_per_area_in_rev-vdW-DF2_eV_per_nm²": -3.9, "change_of_work_function_eV": {"rev-vdW-DF2": -1.51, "r²SCAN+rVV10": -1.54, "optB88-vdW": -1.44, "BEEF-vdW": -1.34}, "work_function_of_the_clean_slab_eV": {"rev-vdW-DF2": 5.07, "r²SCAN+rVV10": 4.95, "optB88-vdW": 5.08, "BEEF-vdW": 4.99}, "tilt_of_each_tail_degrees": [19, 31], "thickness_Å": 10.7, "gauche_bonds_within_the_cell's_tails": 0, "each_molecule's_bonds_to_the_face_Å": ["O–Cu 2.03, O–Cu 2.05, O–Cu 2.18", "O–Cu 2.03, O–Cu 2.03, O–Cu 2.09"], "packings_relaxed_with_the_potential": 80, "DFT's_other_packings_above_it_eV_per_molecule": [0.05, 0.11]}, {"molecules_per_nm²": 4.55, "area_per_molecule_Å²": 22.0, "molecules_in_the_cell": 1, "k_points": "9×9", "energy_of_the_equation_per_molecule_eV": {"rev-vdW-DF2": -0.79, "r²SCAN+rVV10": -0.99, "optB88-vdW": -1.11, "BEEF-vdW": -0.36}, "energy_per_area_in_rev-vdW-DF2_eV_per_nm²": -3.6, "change_of_work_function_eV": {"rev-vdW-DF2": -1.64, "r²SCAN+rVV10": -1.67, "optB88-vdW": -1.56, "BEEF-vdW": -1.47}, "work_function_of_the_clean_slab_eV": {"rev-vdW-DF2": 5.08, "r²SCAN+rVV10": 4.96, "optB88-vdW": 5.08, "BEEF-vdW": 4.98}, "tilt_of_each_tail_degrees": [39], "thickness_Å": 9.5, "gauche_bonds_within_the_cell's_tails": 0, "each_molecule's_bonds_to_the_face_Å": ["O–Cu 2.04, O–Cu 2.04, O–Cu 2.04"], "packings_relaxed_with_the_potential": 58, "DFT's_other_packings_above_it_eV_per_molecule": [0.01, 0.05]}, {"molecules_per_nm²": 3.64, "area_per_molecule_Å²": 27.4, "molecules_in_the_cell": 1, "k_points": "7×10", "energy_of_the_equation_per_molecule_eV": {"rev-vdW-DF2": -0.85, "r²SCAN+rVV10": -1.05, "optB88-vdW": -1.14, "BEEF-vdW": -0.51}, "energy_per_area_in_rev-vdW-DF2_eV_per_nm²": -3.1, "change_of_work_function_eV": {"rev-vdW-DF2": -1.51, "r²SCAN+rVV10": -1.55, "optB88-vdW": -1.44, "BEEF-vdW": -1.38}, "work_function_of_the_clean_slab_eV": {"rev-vdW-DF2": 5.07, "r²SCAN+rVV10": 4.95, "optB88-vdW": 5.08, "BEEF-vdW": 4.99}, "tilt_of_each_tail_degrees": [48], "thickness_Å": 8.4, "gauche_bonds_within_the_cell's_tails": 0, "each_molecule's_bonds_to_the_face_Å": ["O–Cu 2.03, O–Cu 2.04, O–Cu 2.04"], "packings_relaxed_with_the_potential": 56, "DFT's_other_packings_above_it_eV_per_molecule": [0.05, 0.27]}], "between_the_densities": {"molecules_per_nm²_with_the_lowest_energy_per_molecule": {"rev-vdW-DF2": 3.64, "r²SCAN+rVV10": 3.64, "optB88-vdW": 3.64, "BEEF-vdW": 3.64}, "one_density_is_within_0.05_eV_of_the_lowest_in_every_method": true, "energy_of_each_added_molecule_eV": {"from 3.64 to 4.55 per nm²": {"rev-vdW-DF2": -0.5, "r²SCAN+rVV10": -0.7, "optB88-vdW": -1.0, "BEEF-vdW": 0.2}, "from 4.55 to 5.21 per nm²": {"rev-vdW-DF2": -0.5, "r²SCAN+rVV10": -0.6, "optB88-vdW": -0.8, "BEEF-vdW": -0.1}}, "note": "An added molecule's energy is a small difference between two layers, which magnifies their errors several times."}, "structure_of_one_layer": {"molecules_per_nm²": 4.55, "cell_Å": [[5.035, 0.0, 0.0], [2.518, 4.36, 0.0], [0.0, 0.0, 36.0]], "atoms_Å": ["Cu 3.78 3.63 1.00 held", "Cu 5.04 2.91 3.06 held", "Cu 6.31 2.19 5.12", "Cu 2.51 1.41 7.26", "Cu 2.52 1.45 1.00 held", "Cu 3.78 0.73 3.06 held", "Cu 5.03 -0.01 5.11", "Cu 3.80 3.64 7.20", "Cu 6.29 3.63 1.00 held", "Cu 2.52 2.91 3.06 held", "Cu 3.77 2.18 5.11", "Cu 5.04 1.45 7.10", "Cu 5.04 1.45 1.00 held", "Cu 1.26 0.73 3.06 held", "Cu 2.52 0.00 5.19", "Cu 6.26 3.66 7.26", "O 2.54 2.93 8.64", "C 2.81 3.13 10.03", "C 3.80 2.11 10.57", "C 4.26 2.47 11.98", "C 5.22 1.45 12.60", "C 5.73 1.89 13.98", "C 6.67 0.88 14.63", "C 7.19 1.33 16.00", "C 8.12 0.31 16.65", "H 3.21 4.15 10.16", "H 1.85 3.07 10.59", "H 4.67 2.07 9.88", "H 3.34 1.10 10.54", "H 3.38 2.59 12.64", "H 4.76 3.46 11.95", "H 4.71 0.47 12.69", "H 6.08 1.29 11.93", "H 6.24 2.86 13.88", "H 4.87 2.07 14.65", "H 6.16 -0.09 14.73", "H 7.53 0.69 13.96", "H 7.71 2.30 15.89", "H 6.33 1.52 16.67", "H 7.60 -0.65 16.81", "H 9.00 0.11 16.01", "H 8.49 0.66 17.63"]}, "run_times": ["rev-vdW-DF2 relaxation of a molecule in VASP, with the learned potential PET-MAD-S choosing the steps, 2 runs (27 atoms): 233 to 370 s each on 32 vCPUs (AMD EPYC).", "single points of a molecule in VASP, in rev-vdW-DF2, optB88-vdW, BEEF-vdW (27 atoms): 374 s on 32 vCPUs (AMD EPYC).", "single points of a molecule in VASP, in r²SCAN+rVV10 (27 atoms): 314 s on 32 vCPUs (Intel Xeon).", "rev-vdW-DF2 relaxation of a molecule in VASP, with the learned potential PET-MAD-S choosing the steps (2 atoms): 160 s on 8 vCPUs (AMD EPYC).", "single points of a molecule in VASP, in rev-vdW-DF2, optB88-vdW, BEEF-vdW (2 atoms): 206 s on 8 vCPUs (AMD EPYC).", "single points of a molecule in VASP, in r²SCAN+rVV10 (2 atoms): 183 s on 8 vCPUs (AMD EPYC).", "search over packings with the learned potential PET-MAD-S and D3 (80 atoms): 405 s on 32 vCPUs (AMD EPYC).", "rev-vdW-DF2 relaxation in VASP, with the learned potential PET-MAD-S choosing the steps, 3 runs (80 atoms): 1,453 to 2,480 s each on 32 vCPUs (AMD EPYC).", "rev-vdW-DF2 relaxation in VASP, with the learned potential PET-MAD-S choosing the steps, 13 runs (16 to 46 atoms): 527 to 2,919 s each on 16 vCPUs (AMD EPYC, Intel Xeon).", "single points in VASP, in rev-vdW-DF2, optB88-vdW, BEEF-vdW (80 atoms): 2,100 s on 32 vCPUs (AMD EPYC).", "single points in VASP, in r²SCAN+rVV10, 6 runs (16 to 80 atoms): 846 to 2,984 s each on 32 vCPUs (AMD EPYC, Intel Xeon).", "single points in VASP, in rev-vdW-DF2, with spin (80 atoms): 997 s on 32 vCPUs (AMD EPYC).", "single points in VASP, in rev-vdW-DF2, optB88-vdW, BEEF-vdW, 7 runs (16 to 46 atoms): 1,169 to 4,266 s each on 16 vCPUs (AMD EPYC, Intel Xeon).", "search over packings with the learned potential PET-MAD-S and D3, 2 runs (42 to 46 atoms): 201 to 253 s each on 16 vCPUs (AMD EPYC).", "single points in VASP, in rev-vdW-DF2, with spin, 2 runs (42 to 46 atoms): 951 to 1,327 s each on 16 vCPUs (AMD EPYC, Intel Xeon)."]}